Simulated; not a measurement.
{"formula": "Bi3CuS5", "space_group": "C2/m", "property": "elastic stiffness", "method": {"name": "r²SCAN, from the stresses under strains of about 1% with the atoms relaxed, at 0 K", "program": "dft", "known_error": "In our tests of r²SCAN on semiconductors and insulators without moments, the bulk modulus was typically 6% from the measured one (167 crystals), and the shear modulus 4%, mostly too high (57)."}, "notes": ["The constants are the independent ones, in Voigt's notation, with x along a and y in the plane of a and b.", "The first three moduli are a polycrystal's, as Hill's means of Reuss's and Voigt's bounds, and they give the sound speeds and the Debye temperature. The hydrostatic bulk modulus is a single crystal's, in the limit of zero pressure. The minimum conductivity is Cahill's estimate of what vibrations alone would carry in the same solid fully disordered, at high temperature, and isn't the crystal's.", "An elastically stable crystal can still have unstable vibrations.", "The values leave out spin–orbit coupling.", "The remaining notes are on the crystal's structure and ground state.", "The ground state's two gaps alone don't show whether spin–orbit coupling has inverted the bands.", "r²SCAN puts Cu's and Ag's filled d levels too high, so such a compound's gap is typically 0.6 to 1.1 eV too narrow, and can close.", "With spin–orbit coupling a gap in r²SCAN is usually too narrow, unless the bands are inverted, so it needn't be nearer the real one than the gap without."], "caution": "Some of these results are doubtful; see the notes after them.", "values": {"bulk_modulus_GPa": 39.6, "shear_modulus_GPa": 16.3, "young_modulus_GPa": 43.0, "poisson_ratio": 0.32, "elastically_stable": true, "elastic_constants_GPa": {"C11": 45.5, "C12": 22.2, "C13": 37.9, "C22": 81.4, "C23": 27.2, "C33": 92.4, "C44": 6.6, "C55": 21.2, "C66": 23.6, "C15": 7.8, "C25": 6.0, "C35": 16.1, "C46": -1.5}, "density_g_per_cm3": 6.47, "hydrostatic_bulk_modulus_GPa": 35.5, "bulk_modulus_bounds_GPa": [35.5, 43.8], "shear_modulus_bounds_GPa": [13.5, 19.1], "universal_anisotropy_index": 2.3, "bulk_over_shear_modulus": 2.43, "young_moduli_along_x_y_z_GPa": [28.2, 69.3, 55.4], "linear_compressibilities_along_x_y_z_per_TPa": [17.5, 7.17, 3.47], "longitudinal_sound_speed_km_per_s": 3.08, "transverse_sound_speed_km_per_s": 1.59, "mean_sound_speed_km_per_s": 1.78, "debye_temperature_K": 183, "minimum_lattice_thermal_conductivity_W_per_m_K": 0.42}, "structure": {"cell": {"a": 13.255, "b": 4.031, "c": 16.4, "beta": 94.68}, "sites": [["Bi", "4i", 0.0362, 0, 0.2781], ["Bi", "4i", 0.2264, 0, 0.6051], ["Bi", "4i", 0.2857, 0, 0.1041], ["Cu", "2a", 0, 0, 0], ["Cu", "2d", 0, 0.5, 0.5], ["S", "4i", 0.0623, 0, 0.8754], ["S", "4i", 0.1475, 0, 0.4395], ["S", "4i", 0.3327, 0, 0.7567], ["S", "4i", 0.3505, 0, 0.9608], ["S", "4i", 0.4281, 0, 0.3719]], "relaxed_in": "r²SCAN", "starting_structure": "a guess, made by putting other elements into another crystal's structure, and relaxing or resizing it with learned potentials"}, "ground_state": {"method": "r²SCAN", "program": "dft", "energy_above_hull_meV_per_atom": 40, "magnetic_order": "none"}, "notes_on_the_results": {"notes": ["The crystal is so anisotropic that its polycrystal's shear modulus, and what follows from that, is only a rough guide."]}, "run_times": {"this_property": ["r²SCAN relaxation in a fixed cell for the elastic constants, 9 runs (18 atoms, 120 k-points): from 35 s (4 steps) to 91 s (6 steps) on 16 vCPUs, summing to 9.0 min.", "r²SCAN single point for the elastic constants (18 atoms, 120 k-points): 16 s on 16 vCPUs (Intel Xeon).", "Together these used 2.5 vCPU-hours."]}}